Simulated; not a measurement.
{"material": "Fddd BaAu₂P₄(011) on P4₂/m La₂Pd₂O₅(100)", "family": "junctions of semiconductors and insulators", "design": {"substrate": "La2Pd2O5", "film": "BaAu2P4", "fit": 1}, "method": "One abrupt interface between two stoichiometric slabs in vacuum, at 0 K, with the film strained to the substrate. Indices are on the axes of each space group's standard setting. Each crystal was relaxed beforehand in r²SCAN+rVV10 in VASP. The learned potential PET-MAD ranked its faces and endings, and with D3 chose the arrangement, and but for magnetic metals and some other magnets set the film's thinning and inner displacements and each slab's far face, which DFT holds as they are. r²SCAN+rVV10 in our DFT code (PAW, 480 eV, dipole correction) relaxed up to 6 Å on each side of the interface, and the same atoms of each slab alone, for up to three pairs of endings. The values are those of the pair with the highest work of separation less the cost of its two cuts, which is the potential's less what the bare slabs gain in DFT. Band edges are those of the unstrained bulk crystals in HSE06, plus any spin–orbit shift from r²SCAN in VASP, lined up by the atoms' potentials in each slab's middle, and followed to the interface along any field there.", "check_against_measurements": {"summary": "The valence offsets were compared with published measurements on 103 pairs, whatever face was measured, and the conduction offsets on 40, many of them derived from measured gaps. They were 0.91 and 0.93 eV off (root mean square). Half of the valence offsets were within 0.38 eV, but 19 missed by over 1 eV, and the worst by 3.9 eV. Sorted afterwards, those with a face that is said to be made neutral by a partly filled plane, or with a warning of a field, did no better than predicting no change, and those with a gap of over 6 eV were about 1.2 eV off. The work and the dipole are unchecked. About a fifth of the library was added after this comparison: most of its magnets, ordered alloys and semimetals, every crystal of over 24 atoms, and those with Pr, Nd or a noble gas.", "properties": {"valence offset": {"bar": "missed, with a mean error in a change of 0.92 eV, against a bar of 0.35 and 1.76 for predicting no change", "least_change_taken_as_resolved": "0.95 eV"}, "conduction offset": {"bar": "missed, with a mean error in a change of 0.70 eV, against a bar of 0.35 and 1.42 for predicting no change", "least_change_taken_as_resolved": "0.95 eV"}}}, "known_limit": "Our DFT code often warns that a k-mesh, which is shifted off Γ, lacks the crystal's symmetry. For 107 bulk crystals with that warning, the HSE06 gaps were within 0.1 eV of VASP's. Its effect on the slabs is untested.", "warnings": ["Nothing tests how far the two crystals would react in time, or whether this interface could be grown. Other faces, endings or oxygen contents can give very different values."], "caution": "Some of these results are doubtful; see the notes after them.", "substrate": {"formula": "La2Pd2O5", "space_group": "P4_2/m", "lattice_lengths_A": [6.678, 6.678, 5.611], "face": "(100)", "cells_in_the_ending": 1, "outer_planes_before_relaxing": "O, La at 0.7 Å, O₂ at 1.3 Å, La at 1.8 Å (the cut goes through a plane of O₂, and leaves it partly filled, with O)", "on_the_relaxed_bare_face": "each element's outermost atom lies at a depth of 0.0 Å for O, 0.7 Å for La and 2.0 Å for Pd", "hse06_gap_eV": 2.86, "r2scan_rvv10_gap_without_spin_orbit_coupling_eV": 1.48, "spin_orbit_coupling_included": true, "bare_ionisation_energy_eV": 5.47, "bare_electron_affinity_eV": 2.61}, "film": {"formula": "BaAu2P4", "space_group": "Fddd", "lattice_lengths_A": [6.518, 8.895, 21.862], "face": "(011)", "cells_in_the_ending": 1, "outer_planes_before_relaxing": "Au₂P₂, P₂ at 1.3 Å, Ba₂ at 1.6 Å, P₂ at 1.9 Å", "on_the_relaxed_bare_face": "each element's outermost atom lies at a depth of 0.0 Å for P, 0.7 Å for Au and 1.9 Å for Ba", "note": "The lattice lengths are the unstrained crystal's, and the bare levels the strained film's.", "hse06_gap_eV": 0.77, "r2scan_rvv10_gap_without_spin_orbit_coupling_eV": 0.48, "spin_orbit_coupling_included": true, "bare_ionisation_energy_eV": 5.17, "bare_electron_affinity_eV": 4.41}, "fit": "1 cell of BaAu₂P₄(011) on 2 of La₂Pd₂O₅(100), with [100] along [010], in 74.9 Å² and 228 atoms; the film is strained by +2.5% and −4.9% in the plane and +1.2% along its normal", "values": {"valence_offset_eV": 1.93, "conduction_offset_eV": -0.17, "work_of_separation_J_per_m2": 1.32, "shortest_distance_across_A": 1.61, "interface_dipole_eV": 1.63, "alignment": "straddling (type I), with the lower conduction edge in BaAu₂P₄ and the higher valence edge in BaAu₂P₄"}, "standard_errors": {"valence_offset_eV": 0.2, "conduction_offset_eV": 0.2, "interface_dipole_eV": 0.2}, "definitions": {"valence_offset_eV": "The film's valence edge less the substrate's.", "conduction_offset_eV": "The film's conduction edge less the substrate's.", "work_of_separation_J_per_m2": "The energy to part the interface into two relaxed slabs, with the film still strained.", "shortest_distance_across_A": "The shortest distance between an atom of the substrate and one of the film.", "interface_dipole_eV": "How far joining raises the film's levels against the substrate's, from where a common vacuum level puts them.", "standard_errors": "Rough allowances for tied endings, a field in a slab, charge in r²SCAN's bands or a semimetal's gap on the k-mesh. They aren't statistical, and leave out the method's own error."}, "search": ["the learned potential PET-MAD, with D3's dispersion, relaxed 32 placings, and has a work of separation of 1.30 J/m² for this one", "La₂Pd₂O₅ ends, before relaxing and in one cell of its face, in O, La at 0.7 Å, O₂ at 1.3 Å, La at 1.8 Å (the cut goes through a plane of O₂, and leaves it partly filled, with O)", "BaAu₂P₄ ends, before relaxing and in one cell of its face, in Au₂P₂, P₂ at 1.3 Å, Ba₂ at 1.6 Å, P₂ at 1.9 Å"], "other_endings": [], "bonding": "shortest distance across 1.61 Å (P–O, the film's atom first); contacts within 1.17 times their covalent radii and 0.7 Å of both atoms' shortest: P–O 1.3 per nm² at 1.61 Å, Ba–O 1.3 per nm² at 2.49 Å, P–La 5.3 per nm² at 3.22–3.34 Å, Au–La 4.0 per nm² at 3.55–3.73 Å", "structure": {"cell_A": [[0.0, 6.678, 0.0], [-11.222, 0.0, 0.0], [0.0, 0.0, 67.2]], "symbols": "O La O O La Pd O O Pd Pd O O Pd La O O La O O La O O La Pd Pd O O Pd O O Pd La O O La O O La O O La Pd Pd O O Pd O O Pd La O O La O O La O O La Pd Pd O O Pd O O Pd La O O La O O La O O La Pd O O Pd Pd O O Pd La O O La O O La O O La Pd Pd O O Pd O O Pd La O O La O O La O O La Pd Pd O O Pd O O Pd La O O La O O La O O La Pd Pd O O Pd O O Pd La O O La O P P Au Au P P Ba Ba P P Au Au P P P P Au Au P P Ba Ba P P Au Au P P P P Au Au P P Ba Ba P P Au Au P P P P Au Au P P Ba Ba P P Au Au P P P P Au Au P P Ba Ba P P Au Au P P P P Au Au P P Ba Ba P P Au Au P P", "substrate_atoms": 144, "positions_from_the_learned_potential_A": [[-1.53, 0.41, 7.59], [-5.77, 1.92, 8.29], [-1.37, 3.91, 8.86], [-4.19, 3.99, 8.81], [-2.63, 5.96, 9.12], [-2.85, 2.7, 9.58], [-4.23, 1.31, 10.11], [-1.47, 1.35, 10.23], [-5.56, 4.63, 10.14], [-5.61, 2.06, 11.46], [-1.43, 5.35, 11.38], [-4.14, 5.35, 11.41], [-2.79, 4.0, 12.07], [-2.81, 0.71, 12.36], [-4.23, 2.72, 12.79], [-1.35, 2.72, 12.81], [-5.61, 4.92, 13.41], [-1.4, 0.0, 14.12], [-4.21, 0.0, 14.12], [-5.61, 1.76, 14.84], [-1.36, 3.97, 15.46], [-4.25, 3.97, 15.46], [-2.81, 5.96, 15.88], [-2.81, 2.7, 16.19], [-5.61, 4.61, 16.83], [-4.17, 1.34, 16.83], [-1.45, 1.34, 16.83], [-5.61, 2.06, 18.1], [-1.45, 5.34, 18.1], [-4.17, 5.34, 18.1], [-2.81, 3.97, 18.74], [-2.81, 0.71, 19.04], [-4.25, 2.7, 19.46], [-1.36, 2.7, 19.46], [-5.61, 4.92, 20.09], [-1.4, 0.0, 20.8], [-4.21, 0.0, 20.8], [-5.61, 1.76, 21.51], [-1.36, 3.97, 22.14], [-4.25, 3.97, 22.14], [-2.81, 5.96, 22.56], [-2.81, 2.7, 22.87], [-5.61, 4.61, 23.51], [-4.17, 1.34, 23.51], [-1.45, 1.34, 23.51], [-5.61, 2.06, 24.77], [-1.45, 5.34, 24.77], [-4.17, 5.34, 24.77], [-2.81, 3.97, 25.41], [-2.81, 0.71, 25.72], [-4.25, 2.7, 26.14], [-1.36, 2.7, 26.14], [-5.61, 4.92, 26.77], [-1.4, 0.0, 27.48], [-4.21, 0.0, 27.48], [-5.61, 1.76, 28.19], [-1.36, 3.97, 28.84], [-4.27, 3.97, 28.86], [-2.8, 5.94, 29.21], [-2.82, 2.69, 29.53], [-5.62, 4.67, 30.22], [-4.13, 1.28, 30.18], [-1.48, 1.3, 30.16], [-5.63, 2.0, 31.38], [-1.41, 5.4, 31.53], [-4.2, 5.39, 31.51], [-2.81, 4.02, 32.06], [-2.86, 0.79, 32.29], [-4.25, 2.72, 32.76], [-1.43, 2.69, 32.7], [-5.59, 4.57, 33.39], [-3.84, 6.23, 34.31], [-7.14, 0.41, 7.59], [-0.16, 1.92, 8.29], [-6.98, 3.91, 8.86], [-9.8, 3.99, 8.81], [-8.24, 5.96, 9.12], [-8.46, 2.7, 9.58], [-9.84, 1.31, 10.11], [-7.08, 1.35, 10.23], [-11.17, 4.63, 10.14], [-0.0, 2.06, 11.46], [-7.04, 5.35, 11.38], [-9.75, 5.35, 11.41], [-8.4, 4.0, 12.07], [-8.42, 0.71, 12.36], [-9.84, 2.72, 12.79], [-6.96, 2.72, 12.81], [0.0, 4.92, 13.41], [-7.01, 0.0, 14.12], [-9.82, 0.0, 14.12], [0.0, 1.76, 14.84], [-6.97, 3.97, 15.46], [-9.86, 3.97, 15.46], [-8.42, 5.96, 15.88], [-8.42, 2.7, 16.19], [0.0, 4.61, 16.83], [-9.78, 1.34, 16.83], [-7.06, 1.34, 16.83], [0.0, 2.06, 18.1], [-7.06, 5.34, 18.1], [-9.78, 5.34, 18.1], [-8.42, 3.97, 18.74], [-8.42, 0.71, 19.04], [-9.86, 2.7, 19.46], [-6.97, 2.7, 19.46], [0.0, 4.92, 20.09], [-7.01, 0.0, 20.8], [-9.82, 0.0, 20.8], [0.0, 1.76, 21.51], [-6.97, 3.97, 22.14], [-9.86, 3.97, 22.14], [-8.42, 5.96, 22.56], [-8.42, 2.7, 22.87], [0.0, 4.61, 23.51], [-9.78, 1.34, 23.51], [-7.06, 1.34, 23.51], [0.0, 2.06, 24.77], [-7.06, 5.34, 24.77], [-9.78, 5.34, 24.77], [-8.42, 3.97, 25.41], [-8.42, 0.71, 25.72], [-9.86, 2.7, 26.14], [-6.97, 2.7, 26.14], [0.0, 4.92, 26.77], [-7.01, 0.0, 27.48], [-9.82, 0.0, 27.48], [0.0, 1.76, 28.19], [-6.97, 3.98, 28.86], [-9.88, 3.98, 28.85], [-8.41, 5.98, 29.26], [-8.42, 2.69, 29.54], [-0.01, 4.67, 30.19], [-9.77, 1.32, 30.2], [-7.08, 1.31, 30.15], [-0.04, 2.04, 31.38], [-7.0, 5.4, 31.6], [-9.79, 5.4, 31.46], [-8.41, 4.02, 32.01], [-8.63, 0.73, 32.6], [-9.87, 2.74, 32.65], [-7.01, 2.68, 32.61], [-11.14, 4.65, 33.39], [-9.87, 6.36, 34.22], [-9.72, 3.19, 59.31], [-4.27, 5.84, 59.61], [-5.34, 3.88, 59.0], [-11.04, 5.07, 58.93], [-0.63, 0.47, 58.11], [-6.16, 1.82, 58.12], [-7.85, 5.69, 57.85], [-2.34, 3.25, 57.82], [-9.98, 1.65, 57.79], [-4.38, 0.47, 57.89], [-4.72, 5.4, 56.36], [-10.32, 3.57, 56.43], [-1.12, 6.54, 56.07], [-6.69, 2.39, 56.09], [-10.49, 5.61, 55.25], [-4.86, 3.32, 55.23], [-6.86, 0.31, 54.93], [-1.22, 1.96, 54.94], [-1.83, 3.98, 53.86], [-7.48, 4.95, 53.86], [-9.32, 2.02, 53.58], [-3.71, 0.25, 53.57], [-11.18, 4.98, 53.27], [-5.56, 4.01, 53.28], [-6.17, 1.99, 52.22], [-0.58, 0.31, 52.21], [-2.6, 3.27, 51.94], [-8.21, 5.68, 51.93], [-0.79, 2.36, 51.03], [-6.42, 6.63, 51.04], [-8.44, 3.63, 50.76], [-2.83, 5.31, 50.76], [-3.43, 0.64, 49.69], [-9.07, 1.61, 49.69], [-10.91, 5.36, 49.41], [-5.3, 3.58, 49.4], [-1.55, 1.64, 49.1], [-7.15, 0.68, 49.11], [-7.77, 5.33, 48.05], [-2.17, 3.65, 48.04], [-4.2, 6.6, 47.77], [-9.8, 2.34, 47.76], [-2.39, 5.69, 46.86], [-8.02, 3.29, 46.87], [-10.03, 0.29, 46.59], [-4.42, 1.97, 46.6], [-5.02, 3.98, 45.52], [-10.66, 4.95, 45.52], [-1.28, 2.02, 45.24], [-6.89, 0.25, 45.23], [-3.15, 4.98, 44.93], [-8.74, 4.01, 44.94], [-9.36, 1.99, 43.88], [-3.76, 0.31, 43.87], [-5.79, 3.27, 43.6], [-0.17, 5.68, 43.59], [-3.98, 2.36, 42.69], [-9.61, 6.63, 42.7], [-0.4, 3.63, 42.42], [-6.01, 5.31, 42.43], [-6.61, 0.64, 41.35], [-1.04, 1.61, 41.35], [-2.88, 5.36, 41.07], [-8.49, 3.58, 41.06], [-4.74, 1.64, 40.77], [-10.34, 0.68, 40.77], [-10.94, 5.32, 39.63], [-5.34, 3.72, 39.74], [-7.35, 6.62, 39.42], [-1.72, 2.26, 39.36], [-5.48, 5.81, 38.58], [-11.14, 3.22, 38.47], [-1.9, 0.17, 38.23], [-7.55, 2.04, 38.34], [-7.98, 3.88, 36.97], [-2.48, 4.98, 36.88], [-4.44, 2.23, 37.01], [-9.94, 0.09, 36.64], [-6.18, 5.13, 36.61], [-0.69, 3.71, 36.47], [-1.61, 1.64, 35.61], [-6.89, 0.56, 35.68], [-7.64, 2.76, 35.1], [-2.39, 6.14, 35.0]], "relaxed_positions_A": [[-1.53, 0.41, 7.59], [-5.77, 1.92, 8.29], [-1.37, 3.91, 8.86], [-4.19, 3.99, 8.81], [-2.63, 5.96, 9.12], [-2.85, 2.7, 9.58], [-4.23, 1.31, 10.11], [-1.47, 1.35, 10.23], [-5.56, 4.63, 10.14], [-5.61, 2.06, 11.46], [-1.43, 5.35, 11.38], [-4.14, 5.35, 11.41], [-2.79, 4.0, 12.07], [-2.81, 0.71, 12.36], [-4.23, 2.72, 12.79], [-1.35, 2.72, 12.81], [-5.61, 4.92, 13.41], [-1.4, 0.0, 14.12], [-4.21, 0.0, 14.12], [-5.61, 1.76, 14.84], [-1.36, 3.97, 15.46], [-4.25, 3.97, 15.46], [-2.81, 5.96, 15.88], [-2.81, 2.7, 16.19], [-5.61, 4.61, 16.83], [-4.17, 1.34, 16.83], [-1.45, 1.34, 16.83], [-5.61, 2.06, 18.1], [-1.45, 5.34, 18.1], [-4.17, 5.34, 18.1], [-2.81, 3.97, 18.74], [-2.81, 0.71, 19.04], [-4.25, 2.7, 19.46], [-1.36, 2.7, 19.46], [-5.61, 4.92, 20.09], [-1.4, 0.0, 20.8], [-4.21, 0.0, 20.8], [-5.61, 1.76, 21.51], [-1.36, 3.97, 22.14], [-4.25, 3.97, 22.14], [-2.81, 5.96, 22.56], [-2.81, 2.7, 22.87], [-5.61, 4.61, 23.51], [-4.17, 1.34, 23.51], [-1.45, 1.34, 23.51], [-5.61, 2.06, 24.77], [-1.45, 5.34, 24.77], [-4.17, 5.34, 24.77], [-2.81, 3.97, 25.41], [-2.81, 0.71, 25.72], [-4.25, 2.7, 26.14], [-1.36, 2.7, 26.14], [-5.61, 4.92, 26.77], [-1.4, 0.0, 27.48], [-4.21, 0.0, 27.48], [-5.61, 1.76, 28.19], [-1.36, 3.97, 28.84], [-4.28, 3.97, 28.85], [-2.81, 5.94, 29.22], [-2.82, 2.69, 29.54], [-5.62, 4.65, 30.23], [-4.13, 1.29, 30.18], [-1.49, 1.29, 30.16], [-5.64, 2.02, 31.37], [-1.42, 5.39, 31.53], [-4.2, 5.38, 31.52], [-2.81, 4.01, 32.06], [-2.87, 0.78, 32.3], [-4.25, 2.72, 32.76], [-1.43, 2.67, 32.71], [-5.61, 4.53, 33.44], [-3.84, 6.22, 34.32], [-7.14, 0.41, 7.59], [-0.16, 1.92, 8.29], [-6.98, 3.91, 8.86], [-9.8, 3.99, 8.81], [-8.24, 5.96, 9.12], [-8.46, 2.7, 9.58], [-9.84, 1.31, 10.11], [-7.08, 1.35, 10.23], [-11.17, 4.63, 10.14], [-0.0, 2.06, 11.46], [-7.04, 5.35, 11.38], [-9.75, 5.35, 11.41], [-8.4, 4.0, 12.07], [-8.42, 0.71, 12.36], [-9.84, 2.72, 12.79], [-6.96, 2.72, 12.81], [0.0, 4.92, 13.41], [-7.01, 0.0, 14.12], [-9.82, 0.0, 14.12], [0.0, 1.76, 14.84], [-6.97, 3.97, 15.46], [-9.86, 3.97, 15.46], [-8.42, 5.96, 15.88], [-8.42, 2.7, 16.19], [0.0, 4.61, 16.83], [-9.78, 1.34, 16.83], [-7.06, 1.34, 16.83], [0.0, 2.06, 18.1], [-7.06, 5.34, 18.1], [-9.78, 5.34, 18.1], [-8.42, 3.97, 18.74], [-8.42, 0.71, 19.04], [-9.86, 2.7, 19.46], [-6.97, 2.7, 19.46], [0.0, 4.92, 20.09], [-7.01, 0.0, 20.8], [-9.82, 0.0, 20.8], [0.0, 1.76, 21.51], [-6.97, 3.97, 22.14], [-9.86, 3.97, 22.14], [-8.42, 5.96, 22.56], [-8.42, 2.7, 22.87], [0.0, 4.61, 23.51], [-9.78, 1.34, 23.51], [-7.06, 1.34, 23.51], [0.0, 2.06, 24.77], [-7.06, 5.34, 24.77], [-9.78, 5.34, 24.77], [-8.42, 3.97, 25.41], [-8.42, 0.71, 25.72], [-9.86, 2.7, 26.14], [-6.97, 2.7, 26.14], [0.0, 4.92, 26.77], [-7.01, 0.0, 27.48], [-9.82, 0.0, 27.48], [0.0, 1.76, 28.19], [-6.97, 4.0, 28.86], [-9.88, 3.99, 28.84], [-8.41, 6.01, 29.28], [-8.43, 2.71, 29.54], [-0.01, 4.66, 30.2], [-9.77, 1.33, 30.18], [-7.07, 1.32, 30.13], [-0.04, 2.05, 31.38], [-7.0, 5.4, 31.6], [-9.79, 5.4, 31.46], [-8.41, 4.01, 32.0], [-8.64, 0.73, 32.65], [-9.87, 2.73, 32.64], [-7.02, 2.68, 32.6], [-11.14, 4.62, 33.42], [-9.88, 6.34, 34.24], [-9.78, 3.16, 59.28], [-4.33, 5.81, 59.58], [-5.4, 3.84, 58.96], [-11.1, 5.04, 58.9], [-0.69, 0.44, 58.08], [-6.22, 1.79, 58.09], [-7.9, 5.66, 57.82], [-2.4, 3.22, 57.78], [-10.04, 1.62, 57.76], [-4.43, 0.44, 57.85], [-4.78, 5.36, 56.33], [-10.37, 3.54, 56.4], [-1.18, 6.51, 56.03], [-6.75, 2.36, 56.05], [-10.55, 5.58, 55.22], [-4.92, 3.28, 55.2], [-6.92, 0.28, 54.9], [-1.27, 1.93, 54.9], [-1.89, 3.95, 53.83], [-7.53, 4.92, 53.82], [-9.37, 1.99, 53.54], [-3.76, 0.21, 53.53], [-11.24, 4.95, 53.24], [-5.61, 3.98, 53.25], [-6.23, 1.96, 52.18], [-0.63, 0.28, 52.17], [-2.66, 3.23, 51.91], [-8.26, 5.64, 51.89], [-0.85, 2.32, 50.99], [-6.48, 6.6, 51.01], [-8.49, 3.59, 50.72], [-2.88, 5.27, 50.73], [-3.48, 0.61, 49.66], [-9.13, 1.58, 49.65], [-10.97, 5.33, 49.37], [-5.36, 3.55, 49.36], [-1.61, 1.61, 49.07], [-7.21, 0.64, 49.08], [-7.82, 5.3, 48.01], [-2.23, 3.62, 48.0], [-4.25, 6.57, 47.74], [-9.86, 2.3, 47.72], [-2.44, 5.66, 46.82], [-8.07, 3.26, 46.84], [-10.09, 0.26, 46.55], [-4.48, 1.93, 46.56], [-5.08, 3.95, 45.49], [-10.72, 4.92, 45.49], [-1.34, 1.99, 45.2], [-6.95, 0.21, 45.19], [-3.21, 4.95, 44.9], [-8.8, 3.98, 44.91], [-9.42, 1.96, 43.85], [-3.82, 0.28, 43.83], [-5.85, 3.23, 43.57], [-0.23, 5.64, 43.55], [-4.04, 2.32, 42.65], [-9.67, 6.6, 42.67], [-0.46, 3.59, 42.38], [-6.07, 5.27, 42.39], [-6.67, 0.61, 41.32], [-1.09, 1.58, 41.32], [-2.93, 5.33, 41.04], [-8.54, 3.55, 41.02], [-4.8, 1.61, 40.73], [-10.39, 0.64, 40.74], [-10.99, 5.28, 39.62], [-5.4, 3.69, 39.73], [-7.37, 6.58, 39.36], [-1.75, 2.25, 39.32], [-5.46, 5.77, 38.53], [-11.12, 3.17, 38.45], [-1.89, 0.14, 38.21], [-7.54, 2.01, 38.29], [-8.02, 3.9, 36.97], [-2.46, 4.94, 36.87], [-4.42, 2.17, 37.11], [-9.94, 0.06, 36.69], [-6.14, 5.05, 36.57], [-0.62, 3.71, 36.45], [-1.58, 1.61, 35.64], [-6.86, 0.53, 35.72], [-7.77, 2.67, 35.17], [-2.38, 6.11, 34.99]], "largest_force_eV_per_A": 0.072}, "notes_on_the_results": {"warnings": ["La₂Pd₂O₅'s bare levels, and so the dipole, are those of its partly filled plane, and may be far from a real surface's. So may the line-up, where the crystals hardly bond.", "Alone, the slab of BaAu₂P₄ has states deep in its gap, as a face that isn't fully reconstructed does. Its bare levels, the dipole and the work may therefore be far from a real surface's, and so may the line-up where the crystals hardly bond.", "In r²SCAN's narrower gaps the two crystals' bands overlap, so charge that passes between them may make the offsets too small.", "The joined cell has rearranged, moving an atom of P in BaAu₂P₄ by 1.4 Å, and another search could end elsewhere.", "Alone, the slab of BaAu₂P₄ has rearranged, moving an atom of P by 1.4 Å, much as in the joined cell. Its bare levels are that slab's, and the work is measured against it."]}, "run_times": ["structure search with the learned potential PET-MAD and D3 (228 atoms): 594 s on 16 vCPUs (AMD EPYC).", "r²SCAN+rVV10 potentials and edges of a bulk crystal in our DFT code, 2 runs (14 to 18 atoms): 8 to 11 s each on 16 vCPUs (AMD EPYC).", "HSE06 band edges of a bulk crystal in our DFT code, 2 runs (14 to 18 atoms): 13 to 20 s each on 16 vCPUs (AMD EPYC, Intel Xeon).", "r²SCAN+rVV10 relaxation of a slab in our DFT code, 3 runs (84 to 228 atoms): 243 to 2,620 s each on 16 vCPUs (AMD EPYC, Intel Xeon).", "r²SCAN+rVV10 single point of a slab in our DFT code, 3 runs (84 to 228 atoms): 102 to 444 s each on 16 vCPUs (AMD EPYC, Intel Xeon)."]}